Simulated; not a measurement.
{"material": "Immm Nb₃B₄(001) on P2₁ HfZrO₄(001) [ferroelectric hafnia (100)]", "family": "metals on semiconductors and insulators", "design": {"substrate": "HfZrO4 P2_1", "film": "Nb3B4", "fit": 1}, "method": "One abrupt interface between two stoichiometric slabs in vacuum, at 0 K, with the film strained to the substrate. Indices are on the axes of each space group's standard setting. Each crystal was relaxed beforehand in r²SCAN+rVV10 in VASP. The learned potential PET-MAD ranked its faces and endings, and with D3 chose the arrangement, and but for magnetic metals and some other magnets set the film's thinning and inner displacements and each slab's far face, which DFT holds as they are. r²SCAN+rVV10 in our DFT code (PAW, 480 eV, dipole correction) relaxed up to 6 Å on each side of the interface, and the same atoms of each slab alone, for up to three pairs of endings. The values are those of the pair with the highest work of separation less the cost of its two cuts, which is the potential's less what the bare slabs gain in DFT. Band edges are those of the unstrained bulk crystals in HSE06, plus any spin–orbit shift from r²SCAN in VASP, lined up by the atoms' potentials in each slab's middle, and followed to the interface along any field there.", "check_against_measurements": {"summary": "The barriers were compared with published measurements on 249 pairs, whatever face was measured and with a pair's two barriers related by its measured gap, and were 0.45 eV off for electrons and 0.53 for holes (root mean square), with the largest misses on wide gaps. Their differences between two substrates under one metal beat predicting none, though for electrons only narrowly without the gaps of over 5 eV, but those between two metals on one substrate didn't: they were 0.44 eV off against 0.38, though 70% of those measured at 0.2 eV or more had the right sign. The works were compared with those of 62 pairs, mostly from liquid drops on ceramics or glass and then raised by 28% (the median by which the solid metals' calculated surface energies exceed their liquids' measured surface tensions), and were 0.76 J/m² too high on average, most of all on nitrides, SiC and diamond, and their differences were worse than predicting none (1.04 against 0.54 J/m²). The dipole is unchecked. Where two metals' barriers were calculated to differ by 0.65 eV or more, the measured difference was typically a third of that, so a ranking of metals is the calculation's, and may not hold in real contacts. The 25 electron barriers that were calculated at 0.6 eV or less, with 1.5 eV or more for holes, were 0.5 eV too low on average. About a fifth of the library was added after this comparison: most of its magnets, ordered alloys and semimetals, every crystal of over 24 atoms, and those with Pr, Nd or a noble gas. Eleven electron barriers with those metals, seven of them Cr's, were then 0.77 eV off, or 0.43 without Cr on BN, which was 2.2 eV too low. Three more were stopped unfinished.", "properties": {"electron barrier": {"bar": "missed, with an error in a change of substrate of 0.63 eV, against a bar of 0.40 and 1.31 for predicting no change", "least_change_taken_as_resolved": "0.65 eV"}, "hole barrier": {"bar": "missed, with an error in a change of substrate of 0.80 eV, against a bar of 0.40 and 1.71 for predicting no change", "least_change_taken_as_resolved": "0.8 eV"}}, "failed": {"a barrier's change between two metals on one substrate": "an error of 0.44 eV, against a bar of 0.40 and 0.38 for predicting no change", "work of separation": "an error in a change of 1.04 J/m², against a bar of 0.45 and 0.54 for predicting no change"}}, "known_limit": "Against measurements of liquid metals on crystals with a gap, this method's works of separation did worse than predicting no change. They are those of ideal, clean faces, and can be many times the measured ones, above all on diamond, SiC and nitrides.", "warnings": ["Under this face, HfZrO₄'s ordered cell has planes with unlike shares of Hf and Zr, where a random alloy's are alike. So its bare levels and the values belong to this ordering and ending, and needn't be the alloy's.", "HfZrO₄ is a small ordered cell, which stands for a crystal whose mixed atoms are usually disordered. Its gap and band edges may differ from a random one's by a few tenths of an eV.", "Nothing tests how far the two crystals would react in time, or whether this interface could be grown. Other faces, endings or oxygen contents can give very different values."], "caution": "Some of these results are doubtful; see the notes after them.", "substrate": {"formula": "HfZrO4", "space_group": "P2_1", "lattice_lengths_A": [5.039, 5.06, 5.247], "face": "(001)", "cells_in_the_ending": 1, "outer_planes_before_relaxing": "O, O at 0.5 Å, Zr at 1.1 Å, Zr at 1.4 Å (the cut goes through a plane of O₂, and leaves it partly filled, with O)", "on_the_relaxed_bare_face": "each element's outermost atom lies at a depth of 0.0 Å for O, 0.9 Å for Zr and 3.5 Å for Hf", "hse06_gap_eV": 5.72, "r2scan_rvv10_gap_without_spin_orbit_coupling_eV": 4.6, "spin_orbit_coupling_included": true, "bare_ionisation_energy_eV": 8.52, "bare_electron_affinity_eV": 2.8}, "film": {"formula": "Nb3B4", "space_group": "Immm", "lattice_lengths_A": [3.141, 3.298, 14.069], "face": "(001)", "cells_in_the_ending": 1, "outer_planes_before_relaxing": "Nb, B at 0.7 Å, B at 1.7 Å, Nb at 2.6 Å", "on_the_relaxed_bare_face": "each element's outermost atom lies at a depth of 0.0 Å for Nb and 0.7 Å for B", "note": "The lattice lengths are the unstrained crystal's, and the bare levels the strained film's.", "bare_work_function_eV": 4.12}, "fit": "5 cells of Nb₃B₄(001) on 2 of HfZrO₄(001), with [2-10] along [110], in 51.0 Å² and 166 atoms; the film is strained by +1.5% and −3.0% in the plane and +0.6% along its normal", "values": {"electron_barrier_eV": 1.64, "hole_barrier_eV": 4.08, "work_of_separation_J_per_m2": 2.59, "shortest_distance_across_A": 2.02, "interface_dipole_eV": -0.31}, "standard_errors": {"work_of_separation_J_per_m2": 0.02, "electron_barrier_eV": 0.09, "hole_barrier_eV": 0.09, "interface_dipole_eV": 0.02, "shortest_distance_across_A": 0.01}, "definitions": {"electron_barrier_eV": "The substrate's conduction edge less the Fermi level.", "hole_barrier_eV": "The Fermi level less the substrate's valence edge.", "work_of_separation_J_per_m2": "The energy to part the interface into two relaxed slabs, with the film still strained.", "shortest_distance_across_A": "The shortest distance between an atom of the substrate and one of the film.", "interface_dipole_eV": "How far joining raises the film's levels against the substrate's, from where a common vacuum level puts them.", "standard_errors": "Rough allowances for tied endings, a field in a slab, charge in r²SCAN's bands or a semimetal's gap on the k-mesh. They aren't statistical, and leave out the method's own error."}, "search": ["the learned potential PET-MAD, with D3's dispersion, relaxed 32 placings of 2 pairs of endings, and has a work of separation of 2.56 J/m² for this one", "HfZrO₄ ends, before relaxing and in one cell of its face, in O, O at 0.5 Å, Zr at 1.1 Å, Zr at 1.4 Å (the cut goes through a plane of O₂, and leaves it partly filled, with O)", "Nb₃B₄ ends, before relaxing and in one cell of its face, in Nb, B at 0.7 Å, B at 1.7 Å, Nb at 2.6 Å", "HfZrO₄'s indices are on its ordered cell's axes, and its (001) is the (100) face of its parent ferroelectric hafnia"], "other_endings": ["in the same DFT with HfZrO₄ ending in O, O at 0.5 Å, Hf at 1.0 Å, Hf at 1.4 Å (the cut goes through a plane of O₂, and leaves it partly filled, with O), which ranks 0.04 J/m² behind: electron barrier 1.46 eV, hole barrier 4.26 eV, dipole −0.35 eV and work of separation 2.56 J/m², with a bare ionisation energy of 8.73 eV for HfZrO₄ and Nb–O nearest across (its joined cell's furthest atom, of O, moved 1.24 Å; less sure, for a rearranged joined cell)", "another pair of endings ties with the first, in this ranking or in the potential's alone, so its values could have come first"], "bonding": "shortest distance across 2.02 Å (Nb–O, the film's atom first); contacts within 1.17 times their covalent radii and 0.7 Å of both atoms' shortest: Nb–O 11.8 per nm² at 2.02–2.29 Å", "structure": {"cell_A": [[5.039, 5.06, 0.0], [-5.039, 5.06, 0.0], [0.0, 0.0, 48.0]], "symbols": "O O Hf Hf O O O O Zr Zr O O O O Hf Hf O O O O Zr Zr O O O O Hf Hf O O O O Zr Zr O O O O Hf Hf O O O O Zr Zr O O O O Hf Hf O O O O Zr Zr O O O O Hf Hf O O O O Zr Zr O O O O Hf Hf O O O O Zr Zr O O O O Hf Hf O O O O Zr Zr O O Nb B B Nb B B Nb Nb B B Nb B B Nb Nb B B Nb B B Nb Nb B B Nb B B Nb Nb B B Nb B B Nb Nb B B Nb B B Nb Nb B B Nb B B Nb Nb B B Nb B B Nb Nb B B Nb B B Nb Nb B B Nb B B Nb", "substrate_atoms": 96, "positions_from_the_learned_potential_A": [[0.01, 6.28, 6.76], [2.49, 3.9, 6.95], [1.21, 2.5, 7.68], [3.81, 5.09, 7.87], [-2.33, 6.63, 8.55], [0.1, 3.77, 8.79], [0.1, 1.25, 9.34], [2.78, 4.21, 9.68], [-1.21, 7.57, 10.3], [1.19, 5.07, 10.59], [-2.87, 6.83, 11.18], [-0.18, 8.85, 11.61], [-0.2, 6.32, 11.91], [2.17, 4.34, 12.39], [1.16, 2.52, 12.91], [3.87, 5.05, 13.25], [-2.18, 6.87, 13.77], [0.2, 3.78, 14.3], [0.19, 1.25, 14.47], [2.89, 4.36, 15.01], [-1.18, 7.57, 15.54], [1.18, 5.04, 15.87], [-2.9, 6.89, 16.4], [-0.2, 8.84, 16.94], [-0.21, 6.31, 17.11], [2.17, 4.34, 17.64], [1.16, 2.52, 18.16], [3.87, 5.05, 18.5], [-2.18, 6.87, 19.02], [0.2, 3.78, 19.54], [0.19, 1.25, 19.71], [2.9, 4.36, 20.26], [-1.18, 7.57, 20.79], [1.18, 5.04, 21.12], [-2.9, 6.89, 21.65], [-0.18, 8.87, 22.11], [-0.23, 6.33, 22.46], [2.2, 4.26, 22.9], [1.16, 2.51, 23.41], [3.85, 5.06, 23.7], [-2.38, 6.73, 24.6], [0.16, 3.74, 24.81], [0.11, 1.26, 25.1], [2.89, 4.29, 25.52], [-0.79, 7.97, 26.18], [1.15, 4.83, 26.4], [-1.73, 6.55, 27.37], [0.69, 9.09, 27.04], [0.01, 1.22, 6.76], [-2.55, 3.9, 6.95], [1.21, 7.56, 7.68], [-1.23, 5.09, 7.87], [2.71, 6.63, 8.55], [0.1, 8.83, 8.79], [0.1, 6.31, 9.34], [-2.26, 4.21, 9.68], [-1.21, 2.51, 10.3], [-3.85, 5.07, 10.59], [2.17, 6.83, 11.18], [-0.18, 3.79, 11.61], [-0.2, 1.26, 11.91], [-2.87, 4.34, 12.39], [1.16, 7.58, 12.91], [-1.17, 5.05, 13.25], [2.86, 6.87, 13.77], [0.2, 8.84, 14.3], [0.19, 6.31, 14.47], [-2.15, 4.36, 15.01], [-1.18, 2.51, 15.54], [-3.86, 5.04, 15.87], [2.14, 6.89, 16.4], [-0.2, 3.78, 16.94], [-0.21, 1.25, 17.11], [-2.87, 4.34, 17.64], [1.16, 7.58, 18.16], [-1.17, 5.05, 18.5], [2.86, 6.87, 19.02], [0.2, 8.84, 19.54], [0.19, 6.31, 19.71], [-2.14, 4.36, 20.26], [-1.18, 2.51, 20.79], [-3.86, 5.04, 21.12], [2.14, 6.89, 21.65], [-0.18, 3.79, 22.22], [-0.2, 1.27, 22.4], [-2.82, 4.33, 22.89], [1.18, 7.6, 23.38], [-1.17, 5.06, 23.83], [2.79, 6.8, 24.31], [0.1, 8.82, 24.56], [0.16, 6.29, 25.17], [-2.22, 4.26, 25.51], [-1.35, 2.46, 26.08], [-3.39, 5.72, 26.35], [2.08, 6.57, 27.0], [-0.45, 3.85, 27.42], [-3.11, 6.23, 41.24], [-1.09, 5.22, 40.54], [-2.61, 4.71, 39.58], [-1.6, 6.74, 38.68], [0.42, 5.73, 37.78], [2.93, 3.2, 36.82], [-0.09, 7.25, 36.08], [-1.1, 5.22, 34.24], [-3.12, 6.23, 33.51], [-1.61, 6.74, 32.55], [1.42, 2.69, 31.64], [-1.61, 6.73, 30.74], [-0.08, 7.23, 29.83], [2.86, 3.07, 28.99], [-2.1, 3.2, 41.24], [-0.09, 2.18, 40.54], [-1.6, 1.68, 39.58], [-0.59, 3.7, 38.68], [1.43, 2.69, 37.78], [-1.1, 5.22, 36.82], [0.92, 4.21, 36.08], [-0.09, 2.18, 34.24], [-2.11, 3.2, 33.51], [-0.6, 3.7, 32.55], [-2.61, 4.71, 31.64], [-0.58, 3.7, 30.74], [0.96, 4.24, 29.86], [-1.09, 5.21, 28.97], [3.94, 5.22, 41.24], [-4.12, 4.21, 40.54], [-0.59, 8.76, 39.58], [0.42, 0.67, 38.68], [-2.61, 4.72, 37.78], [-0.09, 2.19, 36.82], [-3.11, 6.23, 36.08], [-4.12, 4.21, 34.24], [3.94, 5.22, 33.5], [0.41, 0.66, 32.55], [-1.6, 1.69, 31.63], [0.39, 0.67, 30.74], [-3.16, 6.19, 29.86], [-0.02, 2.3, 28.95], [-0.09, 7.24, 41.24], [1.93, 6.23, 40.54], [0.42, 5.73, 39.58], [1.42, 7.75, 38.68], [-1.6, 1.68, 37.78], [-4.12, 4.21, 36.82], [-2.11, 3.2, 36.08], [1.93, 6.23, 34.24], [-0.09, 7.24, 33.51], [1.42, 7.75, 32.55], [-0.6, 8.76, 31.64], [1.42, 7.75, 30.74], [-2.12, 3.22, 29.84], [0.84, 9.26, 29.02], [0.92, 4.21, 41.24], [2.94, 3.19, 40.54], [1.42, 2.69, 39.58], [2.43, 4.72, 38.68], [-0.59, 8.76, 37.78], [1.93, 6.23, 36.82], [3.94, 5.22, 36.08], [2.93, 3.2, 34.24], [0.92, 4.21, 33.51], [2.43, 4.72, 32.55], [0.41, 5.73, 31.63], [2.45, 4.72, 30.73], [3.94, 5.22, 29.8], [1.99, 6.26, 29.0]], "relaxed_positions_A": [[0.01, 6.28, 6.76], [2.49, 3.9, 6.95], [1.21, 2.5, 7.68], [3.81, 5.09, 7.87], [-2.33, 6.63, 8.55], [0.1, 3.77, 8.79], [0.1, 1.25, 9.34], [2.78, 4.21, 9.68], [-1.21, 7.57, 10.3], [1.19, 5.07, 10.59], [-2.87, 6.83, 11.18], [-0.18, 8.85, 11.61], [-0.2, 6.32, 11.91], [2.17, 4.34, 12.39], [1.16, 2.52, 12.91], [3.87, 5.05, 13.25], [-2.18, 6.87, 13.77], [0.2, 3.78, 14.3], [0.19, 1.25, 14.47], [2.89, 4.36, 15.01], [-1.18, 7.57, 15.54], [1.18, 5.04, 15.87], [-2.9, 6.89, 16.4], [-0.2, 8.84, 16.94], [-0.21, 6.31, 17.11], [2.17, 4.34, 17.64], [1.16, 2.52, 18.16], [3.87, 5.05, 18.5], [-2.18, 6.87, 19.02], [0.2, 3.78, 19.54], [0.19, 1.25, 19.71], [2.9, 4.36, 20.26], [-1.18, 7.57, 20.79], [1.18, 5.04, 21.12], [-2.9, 6.89, 21.65], [-0.19, 8.87, 22.09], [-0.23, 6.33, 22.43], [2.18, 4.28, 22.9], [1.15, 2.52, 23.43], [3.83, 5.08, 23.72], [-2.37, 6.75, 24.57], [0.15, 3.76, 24.78], [0.11, 1.27, 25.12], [2.9, 4.32, 25.56], [-0.78, 7.97, 26.17], [1.13, 4.89, 26.38], [-1.72, 6.58, 27.39], [0.67, 9.11, 27.01], [0.01, 1.22, 6.76], [-2.55, 3.9, 6.95], [1.21, 7.56, 7.68], [-1.23, 5.09, 7.87], [2.71, 6.63, 8.55], [0.1, 8.83, 8.79], [0.1, 6.31, 9.34], [-2.26, 4.21, 9.68], [-1.21, 2.51, 10.3], [-3.85, 5.07, 10.59], [2.17, 6.83, 11.18], [-0.18, 3.79, 11.61], [-0.2, 1.26, 11.91], [-2.87, 4.34, 12.39], [1.16, 7.58, 12.91], [-1.17, 5.05, 13.25], [2.86, 6.87, 13.77], [0.2, 8.84, 14.3], [0.19, 6.31, 14.47], [-2.15, 4.36, 15.01], [-1.18, 2.51, 15.54], [-3.86, 5.04, 15.87], [2.14, 6.89, 16.4], [-0.2, 3.78, 16.94], [-0.21, 1.25, 17.11], [-2.87, 4.34, 17.64], [1.16, 7.58, 18.16], [-1.17, 5.05, 18.5], [2.86, 6.87, 19.02], [0.2, 8.84, 19.54], [0.19, 6.31, 19.71], [-2.14, 4.36, 20.26], [-1.18, 2.51, 20.79], [-3.86, 5.04, 21.12], [2.14, 6.89, 21.65], [-0.19, 3.79, 22.18], [-0.2, 1.26, 22.4], [-2.83, 4.33, 22.87], [1.16, 7.6, 23.39], [-1.19, 5.07, 23.82], [2.78, 6.81, 24.3], [0.11, 8.85, 24.53], [0.16, 6.31, 25.13], [-2.2, 4.29, 25.5], [-1.34, 2.49, 26.08], [-3.38, 5.7, 26.35], [2.1, 6.6, 26.98], [-0.45, 3.84, 27.43], [-3.11, 6.24, 41.27], [-1.09, 5.22, 40.57], [-2.6, 4.72, 39.61], [-1.6, 6.74, 38.71], [0.42, 5.73, 37.81], [2.94, 3.2, 36.85], [-0.09, 7.25, 36.11], [-1.1, 5.22, 34.27], [-3.11, 6.24, 33.53], [-1.6, 6.74, 32.56], [1.42, 2.69, 31.67], [-1.61, 6.74, 30.75], [-0.06, 7.22, 29.83], [2.92, 3.06, 29.03], [-2.1, 3.2, 41.27], [-0.08, 2.19, 40.57], [-1.6, 1.68, 39.61], [-0.59, 3.71, 38.71], [1.43, 2.7, 37.81], [-1.09, 5.23, 36.85], [0.92, 4.21, 36.11], [-0.09, 2.19, 34.27], [-2.1, 3.2, 33.52], [-0.59, 3.71, 32.55], [-2.6, 4.72, 31.66], [-0.58, 3.71, 30.74], [0.97, 4.25, 29.84], [-1.09, 5.22, 28.95], [3.95, 5.22, 41.27], [-4.12, 4.21, 40.57], [-0.59, 8.77, 39.61], [0.42, 0.67, 38.71], [-2.6, 4.72, 37.81], [-0.09, 2.19, 36.85], [-3.11, 6.24, 36.11], [-4.12, 4.21, 34.27], [3.94, 5.23, 33.52], [0.41, 0.67, 32.56], [-1.6, 1.68, 31.65], [0.4, 0.67, 30.72], [-3.16, 6.2, 29.83], [-0.06, 2.33, 28.98], [-0.08, 7.25, 41.27], [1.93, 6.23, 40.57], [0.42, 5.73, 39.61], [1.43, 7.76, 38.71], [-1.6, 1.68, 37.81], [-4.12, 4.21, 36.85], [-2.1, 3.2, 36.11], [1.93, 6.24, 34.27], [-0.09, 7.25, 33.52], [1.42, 7.75, 32.56], [-0.59, 8.77, 31.66], [1.42, 7.75, 30.72], [-2.13, 3.24, 29.82], [0.85, 9.27, 29.02], [0.92, 4.21, 41.27], [2.94, 3.2, 40.57], [1.43, 2.69, 39.61], [2.44, 4.72, 38.71], [-0.59, 8.77, 37.81], [1.93, 6.24, 36.85], [3.94, 5.22, 36.11], [2.94, 3.2, 34.27], [0.92, 4.21, 33.53], [2.44, 4.72, 32.56], [0.41, 5.73, 31.66], [2.45, 4.72, 30.72], [3.94, 5.23, 29.8], [1.98, 6.26, 29.0]], "largest_force_eV_per_A": 0.075}, "notes_on_the_results": {"warnings": ["HfZrO₄'s bare levels, and so the dipole, are those of its partly filled plane, and may be far from a real surface's. So may the line-up, where the crystals hardly bond.", "The joined cell has rearranged, moving an atom of O in HfZrO₄ by 1.3 Å, and another search could end elsewhere."]}, "run_times": ["structure search with the learned potential PET-MAD and D3 (166 atoms): 402 s on 16 vCPUs (AMD EPYC).", "r²SCAN+rVV10 potentials and edges of a bulk crystal in our DFT code (12 atoms): 9 s on 16 vCPUs (AMD EPYC).", "HSE06 band edges of a bulk crystal in our DFT code (12 atoms): 15 s on 16 vCPUs (Intel Xeon).", "r²SCAN+rVV10 relaxation of a slab in our DFT code, 4 runs (96 to 166 atoms): 49 to 404 s each on 16 vCPUs (AMD EPYC).", "r²SCAN+rVV10 single point of a slab in our DFT code, 2 runs (166 atoms): 457 to 504 s each on 60 vCPUs (Intel Xeon).", "r²SCAN+rVV10 single point of a slab in our DFT code, 3 runs (70 to 96 atoms): 84 to 195 s each on 16 vCPUs (AMD EPYC).", "r²SCAN+rVV10 relaxation of a slab in our DFT code (70 atoms): 121 s on 16 vCPUs (Intel Xeon)."]}